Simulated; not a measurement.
{"property": "nucleation of a metal on a surface: a small cluster, flat against heaped", "metal": "Ag", "atoms": 3, "substrate": "W(110)", "series": ["Ag clusters on W(110), by the number of atoms", "Clusters of 3 atoms on W(110), by the metal", "Clusters of 3 Ag atoms, by the substrate"], "slab": "The slab was cut from the bulk crystal, and its lowest 48 atoms are held. Its cell has 96 atoms.", "method": "Plane-wave PAW DFT, with a dipole correction, a 3×3 k-mesh and 0.15 eV of Gaussian smearing, from which the energies are extrapolated to none. r²SCAN+rVV10 (cutoff 450 eV) chose the structures. RPBE (420 eV) and PBEsol (420 eV) relaxed those again wherever they give a value, with no wider search. Each of these has its own lattice constant. In the DFT code each final energy had a search for lower electronic states with collinear spins, which doesn't try every magnetic order. There is no spin–orbit, zero-point or thermal term, and no vibrations were calculated. The free atom is in each method's lowest state, which needn't be the real atom's.", "search": "The learned potentials PET-MAD-S v1.6.0 and PET-OMat-S v1.0.0 (with D3) relaxed 200 random, grown and altered starts, and any that split or came within 4.3 Å of its periodic image was dropped. r²SCAN+rVV10 at 450 eV on a 2×2 k-mesh shifted off Γ began to relax 13 of their low structures, and went on with 8, of which 4 had the full settings. A potential also chose some of the relaxations' steps, but every structure here ends on DFT's own forces (at most 0.06 eV/Å, or 0.08 in the other relaxed methods).", "definitions": "A cluster is heaped if an atom sits on top of others, or stands over 1.2 Å above one and clearly further from the slab, so an upright one counts. Any other is called flat, and can be tilted, puckered or even three-dimensional. Either may be a saddle. One under which a bond of the slab has parted counts apart, as reacted. Reactions, alloying and defects weren't searched for. But for their difference, the energies are of the lower of flat and heaped, and a positive binding is a gain.", "known_errors": "This method missed our own marks against measurements. In r²SCAN+rVV10, dimers' binding on metals had a median error of 47% (0.09 eV; always guessing the measured median gives 34%), too strong in 6 of 14, with the right sign in 10 of 11 changes over 0.1 eV. Lone atoms' binding, nearly all on metals, had a median error of 26% (0.53 eV; always guessing the measured median gives 15%), too strong in 21 of 26, with the right sign in 48 of 62 changes over 0.1 eV. Whether the flat cluster of six is the lower gave the observed wetting in 50 of 59 pairs, and wrongly said 'wets' in 9 and 'does not wet' in 0, while guessing that metals alone are wetted gets 50. No nitride, silica or passivated face was among these. A search of twice the effort from another seed, on 25 random pairs of this sort, ended over 0.1 eV lower for 8 of 129 structures and as much higher for 1 (by at most 1.2 eV, or 11% of that one's binding against free atoms). It found 6 forms that the first hadn't, and missed 3. With a denser mesh (and a metal one layer thicker) or a wider sheet, the binding per atom of 12 clusters of four against free atoms moved by at most 0.09 eV (2%). Heaped less flat moved by at most 0.11 eV (10% of its mean size), but for one case whose new search missed the lowest heap, by 2.0 eV.", "energies_eV": {"heaped less flat, for the whole cluster (positive if flat is lower)": {"r²SCAN+rVV10": 1.44, "RPBE": 1.0, "PBEsol": 1.37}, "binding per atom, against lone adatoms": {"r²SCAN+rVV10": 0.08, "RPBE": 0.01, "PBEsol": 0.09}, "binding of the last atom, against a lone adatom": {"r²SCAN+rVV10": 0.15, "RPBE": -0.01, "PBEsol": 0.17}, "energy per atom over the bulk metal": {"r²SCAN+rVV10": -0.08, "RPBE": -0.3, "PBEsol": -0.11}, "binding per atom, against free atoms": {"r²SCAN+rVV10": 3.25, "RPBE": 2.32, "PBEsol": 3.2}}, "agreement_on_the_sign": {"heaped less flat, for the whole cluster (positive if flat is lower)": "all 3 methods agree", "binding per atom, against lone adatoms": "too close to tell, as a value is within 0.04 eV of zero"}, "changes_of_form": ["Of the heaped structures that r²SCAN+rVV10 followed, 3 became flat. So the one that is given may be barely stable, or a saddle."], "structures_in_r²SCAN+rVV10": {"surface_cell_ang": [[10.95, -7.74], [7.3, 10.33]], "flat": {"shape": "planar", "raised_atoms": 0, "distances_between_neighbours_ang": [2.9, 2.9, 3.03], "each_atom's_nearest_in_the_slab_ang": ["W 2.70, W 2.80, W 3.10", "W 2.77, W 2.77, W 2.94", "W 2.70, W 2.80, W 3.10"], "heights_over_the_clean_slab's_highest_atom_but_H_ang": [2.23, 2.25, 2.23], "largest_move_of_a_slab_atom_but_H_ang": 0.05, "bader_charge_e": -0.57, "atoms'_Hirshfeld_moments_muB": [0.0, 0.0, 0.0], "moment_of_the_cell_muB": 0.0, "work_function_eV": 4.48, "binding_within_the_cluster_lifted_off_and_frozen_eV": 2.53, "binding_of_that_frozen_cluster_to_the_slab_eV": 7.21, "distance_to_its_periodic_image_ang": 9.6, "atoms_from_its_middle_ang": ["Ag 1.55 0.76 -0.01", "Ag -1.34 0.95 0.01", "Ag -0.20 -1.71 -0.01"], "nearest_slab_atoms_ang": ["W 0.74 -0.52 -2.24", "W -0.16 2.10 -2.21", "W -2.04 -0.55 -2.21", "W -1.11 -3.13 -2.24", "W 2.58 2.09 -2.24", "W -2.92 2.07 -2.20", "W 3.47 -0.51 -2.21", "W 1.64 -3.11 -2.21"]}, "heaped": {"shape": "planar", "raised_atoms": 1, "distances_between_neighbours_ang": [2.66, 2.66, 3.01], "each_atom's_nearest_in_the_slab_ang": ["W 2.70, W 2.80, W 3.01", "W 4.40", "W 2.70, W 2.79, W 3.03"], "heights_over_the_clean_slab's_highest_atom_but_H_ang": [2.22, 4.38, 2.22], "largest_move_of_a_slab_atom_but_H_ang": 0.04, "bader_charge_e": -0.42, "atoms'_Hirshfeld_moments_muB": [0.0, 0.0, 0.0], "moment_of_the_cell_muB": 0.0, "work_function_eV": 4.54, "binding_within_the_cluster_lifted_off_and_frozen_eV": 2.85, "binding_of_that_frozen_cluster_to_the_slab_eV": 5.46, "distance_to_its_periodic_image_ang": 9.6, "atoms_from_its_middle_ang": ["Ag 0.75 1.31 -0.72", "Ag 0.22 -0.15 1.44", "Ag -0.97 -1.16 -0.72"], "nearest_slab_atoms_ang": ["W 0.05 -0.04 -2.95", "W -1.80 -2.64 -2.94", "W 1.89 2.58 -2.94", "W -0.87 2.57 -2.92", "W -2.71 -0.04 -2.92", "W 0.95 -2.62 -2.92", "W 2.79 -0.03 -2.92"]}}, "lone_adatom": {"binding_against_the_free_atom_eV": {"r²SCAN+rVV10": 3.17, "RPBE": 2.31, "PBEsol": 3.11}, "in_r²SCAN+rVV10": {"each_atom's_nearest_in_the_slab_ang": ["W 2.72, W 2.72, W 3.10, W 3.10"], "heights_over_the_clean_slab's_highest_atom_but_H_ang": [2.19], "largest_move_of_a_slab_atom_but_H_ang": 0.04, "bader_charge_e": -0.19, "atoms'_Hirshfeld_moments_muB": [0.0], "moment_of_the_cell_muB": 0.0, "work_function_eV": 4.72}}, "free_atom's_unpaired_electrons": {"r²SCAN+rVV10": 1.0, "RPBE": 1.0, "PBEsol": 1.0}, "bulk_metal_cohesive_energy_eV": {"r²SCAN+rVV10": 3.17, "RPBE": 2.02, "PBEsol": 3.09}, "clean_slab_in_r²SCAN+rVV10": {"work_function_eV": 4.98}, "other_runs": "Those of the lone adatom, the clean slab and the other references are in this pair's record of two atoms, and each smaller cluster's in its own.", "run_times": ["search for a cluster's structures on the learned potential PET-MAD-S v1.6.0 (99 atoms): 391 s on 8 vCPUs (AMD EPYC).", "search for a cluster's structures on the learned potential PET-OMat-S v1.0.0 (99 atoms): 328 s on 8 vCPUs (AMD EPYC).", "r²SCAN+rVV10 points of a first look at a cluster (first steps chosen on PET-MAD-S v1.6.0, corrected to them), in the DFT code, 6 runs (99 atoms): 154 to 272 s each on 8 vCPUs (AMD EPYC, Intel Xeon).", "r²SCAN+rVV10 points of a first look at a cluster (first steps chosen on PET-OMat-S v1.0.0, corrected to them), in the DFT code, 7 runs (99 atoms): 145 to 264 s each on 8 vCPUs (AMD EPYC, Intel Xeon).", "r²SCAN+rVV10 points that relax a cluster (first steps chosen on PET-MAD-S v1.6.0, corrected to them), in the DFT code (99 atoms): 935 s on 8 vCPUs (Intel Xeon).", "r²SCAN+rVV10 points that relax a cluster (first steps chosen on PET-OMat-S v1.0.0, corrected to them), in the DFT code, 2 runs (99 atoms): 158 to 476 s each on 8 vCPUs (AMD EPYC).", "r²SCAN+rVV10 points that relax a cluster, with the search for lower states (first steps chosen on PET-MAD-S v1.6.0, corrected to them), in the DFT code (99 atoms): 663 s on 32 vCPUs (AMD EPYC).", "r²SCAN+rVV10 points that relax a cluster, with the search for lower states (first steps chosen on PET-OMat-S v1.0.0, corrected to them), in the DFT code, 3 runs (99 atoms): 400 to 948 s each on 32 vCPUs (AMD EPYC).", "RPBE points that relax a cluster, with the search for lower states (first steps chosen on PET-OMat-S v1.0.0, corrected to them), in the DFT code, 2 runs (99 atoms): 231 to 241 s each on 32 vCPUs (AMD EPYC, Intel Xeon).", "PBEsol points that relax a cluster, with the search for lower states (first steps chosen on PET-OMat-S v1.0.0, corrected to them), in the DFT code, 2 runs (99 atoms): 141 to 230 s each on 32 vCPUs (AMD EPYC, Intel Xeon).", "r²SCAN+rVV10 single points of a cluster lifted off its slab, with the search for lower states, in the DFT code, 2 runs (3 atoms): 33 to 46 s each on 8 vCPUs (AMD EPYC)."]}